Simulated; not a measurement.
{"property": "binding of a point defect to a dislocation", "host": "Ru", "host_structure": "hcp", "dislocation": "prismatic ⟨a⟩ edge dislocation", "burgers_vector": "1/3⟨11-20⟩, 2.69 Å long", "line": "[0001]", "glide_plane": "{1-100}", "defect": "interstitial N", "series": ["Interstitials at the prismatic ⟨a⟩ edge dislocation in Ru, by defect", "Interstitial N at the dislocations of Ru, by dislocation", "Interstitial N at the prismatic ⟨a⟩ edge dislocation in hcp elements, by host"], "definition": "The defect's energy in the perfect crystal less that at its best place found at the core, each over the same cell without it, so that a positive value means attraction. The defect is defined by the atoms added and removed, and may take any shape.", "cell": "A periodic cell of 648 atoms, 8.5 Å long along the line, has two straight dislocations of opposite sign. Each lies 21 Å from the nearest other, and the cell was strained to cancel its mean normal stresses across the line, which leaves shear stresses of up to 0.3 GPa. Like dislocations repeat every 37 Å on a glide plane, which makes a split or spread core narrower than a lone one. One dislocation takes the defect.", "method": "Plane-wave PAW DFT in our DFT code, at 0 K, with no vibrations or spin–orbit coupling. Every run has a cutoff of 330 eV (the middle of its fade, and below the program's default for many elements), with our DFT code's larger frozen core for Ru, and Gaussian smearing of 0.25 eV. PBEsol relaxed the structures, at its own lattice. The values in r²SCAN and RPBE are single points on those, scaled to each one's own volume. Each supercell's energy follows our DFT code's search for lower electronic states, magnetic ones included. The reference is a perfect supercell of 256 atoms with the same length along the line. Forces are under 0.02 eV/Å, with the atoms over 11 Å across the line from the defect held, on a 1×1×2 k-mesh that is shifted by a quarter step. Half-shifted meshes of 2×2×7 and 3×3×7 in the two cells, run from the same moments with no new search, change PBEsol's binding by +0.13 eV, which is added to each method's value. They also decide between places within 0.08 eV.", "search": "At the core the learned potential PET-MAD made 72 relaxations, from unlike hollows and other places and from random leaps. DFT relaxed 4 structures: the lowest of those. The perfect crystal was searched likewise, with 1 in DFT.", "known_errors": "This kind of calculation narrowly missed its check against measurements. r²SCAN gave 9 of 13 bindings within a factor of 1.5 (median error 18%), while H in Al, N in Fe, O in Ta and Ag in Al were 36 to 70% too weak. Differences between like cases had 13 of 16 signs right, but a median error of 53%, where 50% was allowed. That covers only the hosts Al, Fe, Ni, Cu, Ag, Ta and W. In a test with embedded-atom potentials, this cell bound a vacancy 27% more strongly in Mg and 57% more strongly in Zr than a cell over twice as wide. In 5 DFT repeats, a line at least half as long again changed the binding by 0.015 eV (3%) on average. In 11 random cases, a search twice as wide and from another seed changed none by over 0.03 eV (3%). On nine bindings in Al, Cu, Mo and W, eight of them in smaller cells, r²SCAN in VASP differed by 0.012 eV (2%) on average, and by at most 0.035 eV (9%). On 27 in Al, Nb and Ta it differed by 0.029 eV (4%) on average, and most for Fe, whose moments differed too: by 0.12 eV (14%) in Ta, and by 0.23 eV in Nb, where our DFT code found no binding. In 58 tests of r²SCAN, PBEsol and RPBE on small cells, these settings gave forces within 0.5% of those at 600 eV with the default cores.", "binding_energy_eV": {"PBEsol": 2.04, "r²SCAN": 2.08, "RPBE": 1.9}, "agreement": "All find attraction. They span 0.18 eV, or 9% of their mean size.", "by_place": {"about": "PBEsol's binding at each unlike place that it relaxed, on the relaxations' mesh, plus the finer meshes' change of the best place's binding. So the other rows can be 0.1 eV off.", "columns": ["x from the core's middle (Å)", "y", "the clean site's volume (% over the crystal's)", "nearest atoms", "binding (eV)"], "rows": [[-0.9, 1.2, 10.6, "5 Ru at 1.95–2.15 Å", 2.04], [-0.9, 2.2, 10.7, "4 Ru at 1.94–1.97 Å", 1.87], [0.5, 1.8, 11.6, "5 Ru at 1.91–2.11 Å", 1.86], [0.5, 0.7, 6.9, "5 Ru at 1.96–2.42 Å", 1.73]]}, "structures_in_PBEsol": {"about": "Of the main states. Atoms are given in Å from the guest, with z along the line, and at the core y normal to {1-100}. The crystal's nearest neighbours are 2.66 Å apart. An interstitial's clean site is the six nearest atoms of the clean cell. A Löwdin charge depends on its basis, and suits only a comparison of the two places.", "clean_core": {"atoms_unlike_the_crystal's_by_common_neighbour_analysis_in_4.25_ang_of_line": {"bcc": 1, "other": 9}}, "at_the_core": {"ang_from_the_core's_middle": 1.5, "side": "on the glide plane", "clean_site's_Voronoi_volume_percent_over_the_crystal's": 10.6, "nearest_atoms": "5 Ru at 1.95–2.15 Å", "host_atoms_that_moved_over_0.3_bonds": 0, "Lowdin_charge_e": -0.61, "moment_added_to_the_cell_muB": 0.0, "atoms": ["N 0.00 0.00 0.00", "Ru -0.01 0.11 -1.95", "Ru 1.68 0.85 0.68", "Ru -1.68 0.85 0.68", "Ru -1.18 -1.60 0.65", "Ru 1.29 -1.60 0.64", "Ru 0.05 -2.49 -1.52", "Ru -0.01 2.96 0.65", "Ru -0.08 0.10 3.03", "Ru 1.62 2.29 -1.51", "Ru -1.64 2.31 -1.50", "Ru -3.30 0.07 -1.48", "Ru 3.31 0.03 -1.49", "Ru 0.05 -2.48 2.74", "Ru -2.47 -2.41 -1.49", "Ru 2.56 -2.45 -1.49", "Ru 1.62 2.28 2.76", "Ru -1.65 2.31 2.76"]}, "in_the_perfect_crystal": {"nearest_atoms": "6 Ru at 1.99 Å", "host_atoms_that_moved_over_0.3_bonds": 0, "Lowdin_charge_e": -0.6, "moment_added_to_the_cell_muB": 0.0, "atoms": ["N 0.00 0.00 0.00", "Ru 1.44 0.83 1.09", "Ru 0.00 -1.66 1.09", "Ru -1.44 0.83 1.09", "Ru 1.44 -0.83 -1.10", "Ru 0.00 1.66 -1.10", "Ru -1.44 -0.83 -1.09", "Ru 2.73 1.58 -1.09", "Ru -2.73 -1.58 1.08", "Ru 2.73 -1.58 1.08", "Ru 0.00 3.16 1.08", "Ru 0.00 -3.16 -1.08", "Ru -2.74 1.58 -1.08", "Ru 1.35 -0.78 3.20", "Ru 0.00 1.56 3.20", "Ru -1.36 -0.78 3.20", "Ru -1.36 0.78 -3.20", "Ru 0.00 -1.57 -3.21", "Ru 1.36 0.78 -3.21"]}}, "run_times": ["PBEsol relaxation of the host alone in the dipole's cell, with a search for lower electronic states, in our DFT code (648 atoms): 195 s on one H200.", "a search of a defect's sites and shapes, with the learned potential PET-MAD, 2 runs (256 to 648 atoms): 350 to 497 s each on 16 vCPUs (AMD EPYC).", "PBEsol relaxation of the defect in the dipole's cell, with a search for lower electronic states, in our DFT code, 4 runs (649 atoms): 162 to 166 s each on one H200.", "PBEsol single point of the host alone in the dipole's cell, on a finer mesh, in our DFT code (648 atoms): 81 s on one H200.", "PBEsol single point of the defect in the dipole's cell, on a finer mesh, in our DFT code (649 atoms): 79 s on one H200.", "r²SCAN single point of the defect in the dipole's cell, with a search for lower electronic states, in our DFT code (649 atoms): 335 s on one H200.", "r²SCAN single point of the host alone in the dipole's cell, with a search for lower electronic states, in our DFT code (648 atoms): 259 s on one H200.", "RPBE single point of the defect in the dipole's cell, with a search for lower electronic states, in our DFT code (649 atoms): 151 s on one H200.", "RPBE single point of the host alone in the dipole's cell, with a search for lower electronic states, in our DFT code (648 atoms): 136 s on one H200.", "PBEsol relaxation of the host alone in the perfect supercell, with a search for lower electronic states, in our DFT code (256 atoms): 602 s on 16 vCPUs (AMD EPYC).", "PBEsol relaxation of the defect in the perfect supercell, with a search for lower electronic states, in our DFT code (257 atoms): 641 s on 16 vCPUs (AMD EPYC).", "PBEsol single point of the host alone in the perfect supercell, on a finer mesh, in our DFT code (256 atoms): 25 s on one H200.", "PBEsol single point of the defect in the perfect supercell, on a finer mesh, in our DFT code (257 atoms): 30 s on one H200.", "r²SCAN single point of the defect in the perfect supercell, with a search for lower electronic states, in our DFT code (257 atoms): 951 s on 16 vCPUs (AMD EPYC).", "r²SCAN single point of the host alone in the perfect supercell, with a search for lower electronic states, in our DFT code (256 atoms): 907 s on 16 vCPUs (AMD EPYC).", "RPBE single point of the defect in the perfect supercell, with a search for lower electronic states, in our DFT code (257 atoms): 694 s on 16 vCPUs (AMD EPYC).", "RPBE single point of the host alone in the perfect supercell, with a search for lower electronic states, in our DFT code (256 atoms): 582 s on 16 vCPUs (AMD EPYC)."]}